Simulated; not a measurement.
{"property": "formation energy and charge levels of a defect in a 2D semiconductor or insulator", "host": "monolayer WS₂ (2H)", "formula": "WS2", "defect": "an interstitial of Cu inside the layer", "symbol": "Cu_i", "series": ["Interstitials in monolayer WS₂, with what is put in changing", "Monolayers with Cu as an interstitial, with the host changing"], "method": "Plane-wave PAW DFT, on a free-standing monolayer that repeats only in its plane, with no symmetry and no vibrations. r²SCAN+rVV10 made 10 rough relaxations in a cell of 48 sites at one k-point, from different sites, and from the lowest neutral shapes among 120 relaxations in the learned potential PET-MAD and in another.", "no_result": "No interstitial was found, since from every start the neutral atom came out of the layer or displaced another. In the lowest of their ends: One Cu lies 1.28 Å beyond the sheet's outer plane of atoms, in line with a site of W along the normal, with 3 S at 2.25 Å and 1 W at 2.84 Å.", "run_times": ["r²SCAN+rVV10 single point (48 atoms): 13 s on 4 vCPUs (AMD EPYC).", "r²SCAN+rVV10 rough relaxations of the search, up to eight in turn, in the DFT code, 2 runs (49 atoms): 263 to 1,367 s each on 4 vCPUs (AMD EPYC).", "relaxations with a learned potential, and not DFT (49 atoms): 7 s on one shared H100.", "relaxations with the learned potential PET-MAD, and not DFT (49 atoms): 90 s on 16 vCPUs (Intel Xeon)."]}